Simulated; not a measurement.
{"formula": "K2PtO3", "space_group": "P6_3/mcm", "property": "effective masses", "method": {"name": "r²SCAN without spin–orbit coupling or phonons, as the bare bands' conductivity masses, averaged over each edge's carriers at 300 K", "program": "The DFT code and BoltzTraP2 26.3.1", "known_error": "We have no test on the edges of a gap that may lie between d levels, whose masses depend strongly on the functional."}, "notes": ["A carrier's mass is the harmonic mean over directions.", "The distance to the next band is the least at one k-point, among the states within 0.1 eV of the edge.", "Spin–orbit coupling on its heavy atoms can change the masses markedly.", "Coordinates of k are in the reciprocal axes of the conventional cell.", "The remaining notes are on the crystal's structure and ground state.", "In our tests on compounds of Rh, Ir, Pd, Pt or Au with oxygen or a halogen, the gap in r²SCAN was typically 30 to 50% narrower than HSE06's, which may itself be too wide.", "With spin–orbit coupling a gap in r²SCAN is usually too narrow, so it needn't be nearer the real one than the gap without."], "caution": "Some of these results are doubtful; see the notes after them.", "values": {"electron_mass_mₑ": 2.7, "electron_masses_by_direction_mₑ": {"in the ab plane": 7.1, "along c": 1.2}, "electron_density_of_states_mass_mₑ": 16, "effective_density_of_conduction_states_at_300_K_per_cm3": 1.6e+21, "conduction_bottom_at": "near k = (0.5, 0, 0.48)", "distance_to_the_next_conduction_band_eV": 0.0, "hole_mass_mₑ": 2.8, "hole_masses_by_direction_mₑ": {"in the ab plane": 14, "along c": 1.1}, "hole_density_of_states_mass_mₑ": 7.6, "effective_density_of_valence_states_at_300_K_per_cm3": 5.2e+20, "valence_top_at": "M", "distance_to_the_next_valence_band_eV": 0.0}, "structure": {"cell": {"a": 5.937, "c": 5.794}, "sites": [["K", "4d", "1/3", "2/3", 0], ["Pt", "2b", 0, 0, 0], ["O", "6g", 0.2462, 0, 0.25]], "relaxed_in": "r²SCAN", "starting_structure": "a guess, made by putting other elements into another crystal's structure, and relaxing or resizing it with learned potentials"}, "ground_state": {"method": "r²SCAN", "program": "dft", "energy_above_hull_meV_per_atom": 0, "magnetic_order": "none"}, "notes_on_the_results": {"notes": ["With spin–orbit coupling the valence top is at K, so the holes' masses may differ from these."]}, "run_times": {"this_property": ["r²SCAN single point with band energies (12 atoms, 4×4×4 k-mesh, bands at 32 k-points): 15 s on 4 vCPUs (Intel Xeon).", "r²SCAN single point with band energies, 5 runs (12 atoms, 4×4×4 k-mesh): from 5 s (bands at 197 k-points) to 11 s (bands at 320 k-points) on 16 vCPUs, summing to 45 s.", "BoltzTraP2, band interpolation and Boltzmann transport (12 atoms, 6 bands, 685 irreducible k-points): 27 s on 4 vCPUs (Intel Xeon).", "Together these used 15 vCPU-minutes."]}}